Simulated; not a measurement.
{"subject": "Segregation of Pd to the Σ7 (21-30)[0001] symmetric tilt boundary of Ru (hcp)", "series": ["Guests at the Σ7 (21-30)[0001] symmetric tilt boundary of Ru (hcp), in which the guest changes", "Pd at the grain boundaries of Ru (hcp), in which the boundary changes", "Pd at the Σ7 (21-30)[0001] symmetric tilt boundary of hcp metals, in which the host changes"], "method": "Plane-wave PAW r²SCAN, at a cutoff of 450 eV, with no spin–orbit coupling, zero-point energy or entropy. The periodic cell has 108 sites and one guest for every 0.61 nm² of the boundary, 8.3 Å from its images. Its size is fixed, and its second boundary, whose atoms are held, is 12.2 Å away. The learned potential PET-MAD proposed forms at the boundary from 31 starts. r²SCAN relaxed 7 of those forms, mostly the likeliest to be lowest. The perfect crystal, in a cell of 96 sites, was searched likewise. The starts had the guest both on sites and in holes, and an atom that it replaces goes to the perfect crystal. A guest beside a vacancy wasn't tried, and a large one may lie lower there. Relaxations ran to 0.015 eV/Å, looser than the program's default, on 6 k-points with a Gaussian smearing of 0.25 eV. Each energy is a single point on 39 k-points, at a smearing of 0.15 eV, with a search for lower electronic states, extrapolated to no smearing. In those the program solves a few k-points and interpolates to the rest, which isn't its default, and the search's trials take a coarser mesh. The other cells' meshes are about as dense. The other methods are such single points on r²SCAN's lowest structures, scaled to their own volume of Ru: PBEsol (360 eV, lengths × 0.9954) and RPBE (360 eV, lengths × 1.0116). Neighbours are an element's atoms up to 1.25 times as far as its nearest. A segregation energy is a form's energy less that of the guest's lowest form in the perfect crystal, so a negative one means that the boundary binds it. Whether the guest would dissolve or precipitate isn't tested.", "known_errors": "In our tests on 14 cases in metals, twice the area moved the lowest segregation energy by 0.04 eV on average (6% of the mean size, and at most 0.20 eV), and the change in the work of separation by 0.05 eV on average (5% of the mean size, and at most 0.39 eV). Harder searches on other potentials found a form over 0.05 eV lower, in the bulk or at the boundary, in none of 40 random cases, and on the faces in 1 of 40.", "lab_check": "This sort missed its lab check, of segregation energies in metals. Differences between guests' enthalpies in one metal were off by 0.43 eV, or 139% of their measured size. The median of three of our higher-energy boundaries stood for a polycrystal. Ours is the lowest site's energy at 0 K, while a measurement is made hot, and averages over many sites.", "clean_boundary": {"method": "r²SCAN", "crystal": "hcp", "sigma": 7, "disorientation_deg": 21.79, "energy_J_m2": 1.841, "excess_volume_A": 0.29, "work_of_separation_J_m2": 5.22, "roomiest_hole_radius_A": 2.02, "roomiest_hole_radius_in_the_bulk_A": 1.89, "repeat_in_coincidence_cells": 1, "found_by": "A search of 1,330 trials on interatomic potentials, ranked by the learned PET-MAD, varied the grains' slide, the boundary's number of atoms and its repeat, at the crystal's composition. r²SCAN relaxed the lowest candidates, and this is the lowest of those that ended soundly, or the simplest that ties with it."}, "in_the_perfect_crystal": [{"form": "in place of Ru", "r²SCAN": {"site_without_the_guest": {"neighbours": "12 Ru at a mean 2.67 Å", "Voronoi_volume_A3": 13.5}, "guest_to_neighbours_A": {"Ru": [2.67, 2.67, 2.67, 2.67, 2.67, 2.67, 2.72, 2.72, 2.72, 2.72, 2.72, 2.72]}, "guest_Voronoi_volume_A3": 13.9, "largest_move_of_the_host_A": 0.03, "guest_Bader_charge_e": -0.28}}], "at_the_boundary": [{"form": "in place of Ru, 1.0 Å from the plane (the roomiest site)", "such_places_per_nm2": 3.28, "r²SCAN": {"site_without_the_guest": {"neighbours": "13 Ru at a mean 2.87 Å", "Voronoi_volume_A3": 16.5}, "guest_to_neighbours_A": {"Ru": [2.67, 2.77, 2.82, 2.83, 2.83, 2.89, 2.89, 2.92, 2.92, 2.99, 2.99, 3.17, 3.25]}, "guest_Voronoi_volume_A3": 17.1, "largest_move_of_the_host_A": 0.13, "guest_Bader_charge_e": -0.21, "segregation_energy_eV": -0.82}}, {"form": "in place of Ru, 2.7 Å from the plane", "such_places_per_nm2": 3.28, "r²SCAN": {"site_without_the_guest": {"neighbours": "11 Ru at a mean 2.69 Å", "Voronoi_volume_A3": 14.5}, "guest_to_neighbours_A": {"Ru": [2.65, 2.7, 2.7, 2.71, 2.71, 2.72, 2.75, 2.76, 2.76, 2.81, 2.85]}, "guest_Voronoi_volume_A3": 15.3, "largest_move_of_the_host_A": 0.11, "guest_Bader_charge_e": -0.25, "segregation_energy_eV": -0.36}}, {"form": "in place of Ru, 1.1 Å from the plane", "such_places_per_nm2": 3.28, "r²SCAN": {"site_without_the_guest": {"neighbours": "9 Ru at a mean 2.69 Å", "Voronoi_volume_A3": 15.2}, "guest_to_neighbours_A": {"Ru": [2.5, 2.64, 2.64, 2.72, 2.76, 2.78, 2.78, 2.92, 2.95, 3.05, 3.05]}, "guest_Voronoi_volume_A3": 15.9, "largest_move_of_the_host_A": 0.1, "guest_Bader_charge_e": -0.29, "segregation_energy_eV": -0.3}}, {"form": "in place of Ru, 2.1 Å from the plane", "such_places_per_nm2": 3.28, "r²SCAN": {"site_without_the_guest": {"neighbours": "12 Ru at a mean 2.70 Å", "Voronoi_volume_A3": 13.9}, "guest_to_neighbours_A": {"Ru": [2.68, 2.68, 2.69, 2.69, 2.69, 2.7, 2.73, 2.75, 2.75, 2.75, 2.8, 2.83]}, "guest_Voronoi_volume_A3": 14.4, "largest_move_of_the_host_A": 0.05, "guest_Bader_charge_e": -0.28, "segregation_energy_eV": -0.25}}, {"form": "in place of Ru, 0.6 Å from the plane", "such_places_per_nm2": 3.28, "r²SCAN": {"site_without_the_guest": {"neighbours": "12 Ru at a mean 2.71 Å", "Voronoi_volume_A3": 14.0}, "guest_to_neighbours_A": {"Ru": [2.67, 2.67, 2.68, 2.68, 2.7, 2.71, 2.71, 2.74, 2.75, 2.81, 2.89, 2.9]}, "guest_Voronoi_volume_A3": 14.7, "largest_move_of_the_host_A": 0.07, "guest_Bader_charge_e": -0.3, "segregation_energy_eV": -0.25}}, {"form": "in place of Ru, 0.8 Å from the plane", "such_places_per_nm2": 3.28, "r²SCAN": {"site_without_the_guest": {"neighbours": "12 Ru at a mean 2.73 Å", "Voronoi_volume_A3": 14.3}, "guest_to_neighbours_A": {"Ru": [2.63, 2.63, 2.68, 2.68, 2.69, 2.72, 2.76, 2.76, 2.86, 2.91, 2.95, 2.97]}, "guest_Voronoi_volume_A3": 15.0, "largest_move_of_the_host_A": 0.11, "guest_Bader_charge_e": -0.3, "segregation_energy_eV": -0.2}}, {"form": "in place of Ru, 1.8 Å from the plane (the tightest site)", "such_places_per_nm2": 3.28, "r²SCAN": {"site_without_the_guest": {"neighbours": "11 Ru at a mean 2.64 Å", "Voronoi_volume_A3": 13.3}, "guest_to_neighbours_A": {"Ru": [2.43, 2.56, 2.58, 2.62, 2.62, 2.66, 2.7, 2.7, 2.84, 2.85, 2.88]}, "guest_Voronoi_volume_A3": 13.9, "largest_move_of_the_host_A": 0.13, "guest_Bader_charge_e": -0.29, "segregation_energy_eV": -0.03}}], "lowest_form": {"segregation_energy_eV": {"r²SCAN": -0.82, "PBEsol": -0.76, "RPBE": -0.79}, "agreement": "The methods agree on the sign. In r²SCAN, PBEsol and RPBE the boundary binds the guest. They span 0.06 eV, or 7% of the largest."}, "cohesion": {"method": "The cell is parted at the weakest cut that was found for the clean boundary (others may be as weak) by 13 Å of vacuum, with a dipole correction, and relaxed. The change in the work of separation is the guest's energy on the faces less that in its lowest form at the boundary (Rice and Wang's measure), so a positive one strengthens it and a negative one embrittles it. This is ideal brittle parting, with no plasticity, and it matters only as far as the guest gathers there. r²SCAN relaxed 4 of the potential's forms on the faces. Some places that would also draw an added Ru atom out of the perfect crystal aren't counted for an added guest.", "lab_check": "This sort passed its lab check, of the sign of a guest's effect on cohesion in metals. Most of those measurements are loose, and the size of the change is unchecked.", "doubts": ["Some of these results are doubtful; see the notes after them."], "with_the_guest_in_its_lowest_form_on_or_just_under_either_face": {"form": "in place of Ru, in the outermost plane of a face", "r²SCAN": {"site_without_the_guest": {"neighbours": "5 Ru at a mean 2.57 Å"}, "guest_to_neighbours_A": {"Ru": [2.63, 2.68, 2.7, 2.7, 2.74]}, "largest_move_of_the_host_A": 0.13, "guest_Bader_charge_e": -0.22, "change_in_work_function_eV": 0.05, "segregation_energy_eV": -1.48}, "change_in_work_of_separation_eV_per_guest": {"r²SCAN": -0.66, "PBEsol": -0.63, "RPBE": -0.66}, "at_this_coverage": {"r²SCAN": {"J_m2": -0.17, "percent_of_the_clean_work": -3.3}}, "agreement": "The methods agree on the sign. In r²SCAN, PBEsol and RPBE it lowers the work of separation of the boundary. They span 0.03 eV, or 5% of the largest."}, "with_the_guest_left_where_that_cut_finds_it": {"form": "in place of Ru, 0.7 Å beneath the outermost plane of a face, though open to the vacuum", "r²SCAN": {"site_without_the_guest": {"neighbours": "8 Ru at a mean 2.63 Å"}, "guest_to_neighbours_A": {"Ru": [2.68, 2.68, 2.69, 2.69, 2.69, 2.7, 2.79, 2.79]}, "largest_move_of_the_host_A": 0.05, "guest_Bader_charge_e": -0.26, "change_in_work_function_eV": 0.02, "segregation_energy_eV": -1.02}, "change_in_work_of_separation_eV_per_guest": {"r²SCAN": -0.2, "PBEsol": -0.26, "RPBE": -0.24}, "at_this_coverage": {"r²SCAN": {"J_m2": -0.05, "percent_of_the_clean_work": -1.0}}, "agreement": "The methods agree on the sign. In r²SCAN, PBEsol and RPBE it lowers the work of this parting, which isn't the easiest. They span 0.06 eV, or 23% of the largest."}, "notes_on_the_results": {"doubts": ["In r²SCAN, PBEsol and RPBE, on the faces, the cell without the guest is magnetic, which may be an artefact."]}}, "structure": {"about": "The lowest form at the boundary, relaxed in r²SCAN, in Å, from the guest outwards. The boundary is normal to z.", "cell": [[4.262, 7.154, 0.0], [-4.262, 7.154, 0.0], [0.0, 0.0, 24.483]], "atoms": "Pd 0.00 0.00 0.00; Ru 0.00 -2.66 -0.16; Ru 0.00 2.40 1.37; Ru 0.00 2.31 -1.63; Ru 2.14 0.89 1.61; Ru -2.14 0.89 1.61; Ru -2.15 -1.62 1.05; Ru 2.15 -1.62 1.05; Ru 2.14 0.78 -1.83; Ru -2.14 0.78 -1.83; Ru 2.14 -1.60 -1.34; Ru -2.14 -1.60 -1.34; Ru 0.00 0.35 3.15; Ru 0.00 -2.18 2.40; Ru 0.00 0.26 -3.43; Ru 0.00 -2.26 -2.69; Ru -2.11 2.90 -0.14; Ru 2.12 2.90 -0.14; Ru -2.14 -1.16 3.56; Ru 2.14 -1.16 3.56; Ru 0.00 4.50 -0.17; Ru -2.13 -1.26 -3.87; Ru 2.13 -1.26 -3.87; Ru 2.13 3.43 2.58; Ru -2.13 3.43 2.58; Ru -2.14 3.33 -2.84; Ru 2.14 3.33 -2.84; Ru 0.00 -4.76 1.33; Ru 0.00 2.91 4.04; Ru -2.14 1.38 4.30; Ru 2.14 1.38 4.30; Ru 0.00 -4.90 -1.55; Ru 0.00 2.83 -4.31; Ru 2.13 1.30 -4.58; Ru -2.13 1.30 -4.58; Ru 0.00 -1.67 5.02; Ru 0.00 4.96 2.40; Ru 0.00 4.88 -2.71; Ru 0.00 -1.77 -5.31; Ru 0.00 0.86 5.77; Ru 0.00 -4.23 4.03; Ru 0.00 -4.32 -4.31; Ru 0.00 0.77 -6.06; Ru -2.13 -3.21 5.26; Ru 2.13 -3.21 5.26; Ru 2.13 -0.66 6.19; Ru -2.13 -0.66 6.19; Ru 2.13 -3.30 -5.54; Ru -2.13 -3.30 -5.54; Ru 2.13 -0.75 -6.46; Ru -2.13 -0.75 -6.46; Ru 0.00 7.08 0.23; Ru 0.00 5.48 5.01; Ru 0.00 -6.79 3.10; Ru -2.13 1.89 6.94; Ru 2.13 1.89 6.94; Ru 0.00 3.42 6.72; Ru 0.00 5.38 -5.31; Ru 0.00 -3.74 6.72; Ru 0.00 -6.89 -3.43; Ru 0.00 3.32 -7.00; Ru -2.13 1.78 -7.24; Ru 2.13 1.78 -7.24; Ru 0.00 -1.19 7.67; Ru 0.00 -3.84 -6.99; Ru 0.00 -1.26 -7.94; Ru 0.00 1.37 8.37; Ru 0.00 -6.29 5.79; Ru 2.13 -2.72 7.94; Ru -2.13 -2.72 7.94; Ru 0.00 1.26 -8.69; Ru 0.00 -6.38 -6.06; Ru -2.13 -2.80 -8.21; Ru 2.13 -2.80 -8.21; Ru 2.13 -0.14 8.82; Ru -2.13 -0.14 8.82; Ru -2.13 -0.25 -9.15; Ru 2.13 -0.25 -9.15; Ru 0.00 5.97 7.67; Ru 0.00 5.89 -7.95; Ru 0.00 -3.20 9.43; Ru 2.13 2.38 9.54; Ru -2.13 2.38 9.54; Ru 0.00 -5.78 8.37; Ru 0.00 3.95 9.43; Ru 0.00 -3.32 -9.68; Ru 2.13 2.29 -9.85; Ru -2.13 2.29 -9.85; Ru 0.00 3.84 -9.68; Ru 0.00 -0.65 10.45; Ru 0.00 -5.89 -8.69; Ru 0.00 -0.80 -10.64; Ru 0.00 1.71 10.90; Ru 2.13 -2.11 10.70; Ru -2.13 -2.11 10.70; Ru 0.00 1.74 -11.20; Ru -2.13 -2.29 -10.91; Ru 2.13 -2.29 -10.91; Ru -2.13 0.18 -11.99; Ru 2.13 0.18 -11.99; Ru 0.00 -5.44 10.90; Ru 0.00 6.50 10.45; Ru 0.00 6.35 -10.64; Ru 0.00 -2.79 12.10; Ru 0.00 -5.42 -11.20; Ru -2.13 2.76 12.07; Ru 2.13 2.77 12.07; Ru 0.00 4.36 12.10"}, "run_times": ["relaxations with the learned potential PET-MAD, which propose the guest's sites, 3 runs (96 to 108 atoms): 68 to 116 s each on 16 vCPUs (AMD EPYC, Intel Xeon).", "r²SCAN relaxation, 13 runs (96 to 108 atoms): 79 to 1,077 s each on 8 vCPUs (AMD EPYC, Intel Xeon).", "r²SCAN single point, with a search for lower electronic states, in the DFT code, 2 runs (96 atoms): 659 to 1,659 s each on 8 vCPUs (AMD EPYC, Intel Xeon).", "PBEsol stresses of the perfect crystal, for its lattice, in the DFT code (2 atoms): 13 s on 16 vCPUs (AMD EPYC).", "PBEsol single point, with a search for lower electronic states, in the DFT code, 4 runs (96 to 108 atoms): 295 to 1,427 s each on 8 vCPUs (AMD EPYC, Intel Xeon).", "RPBE stresses of the perfect crystal, for its lattice, in the DFT code (2 atoms): 13 s on 16 vCPUs (AMD EPYC).", "RPBE single point, with a search for lower electronic states, in the DFT code, 4 runs (96 to 108 atoms): 255 to 599 s each on 8 vCPUs (AMD EPYC).", "r²SCAN single point, with a search for lower electronic states, in the DFT code, 2 runs (108 atoms): 38 to 113 s each on one H200.", "r²SCAN single point, with a search for lower electronic states, in the DFT code, 9 runs (108 atoms): 530 to 5,260 s each on 16 vCPUs (AMD EPYC, AMD EPYC 9755, Intel Xeon).", "r²SCAN relaxation, in which at least one calculation stopped for want of memory: 272 s on 8 vCPUs (AMD EPYC).", "r²SCAN relaxation (108 atoms): 410 s on 16 vCPUs (AMD EPYC).", "r²SCAN relaxation, 5 runs (108 atoms): 25 to 41 s each on one H100.", "r²SCAN single point, with a search for lower electronic states, in the DFT code (108 atoms): 116 s on one H100.", "PBEsol single point, with a search for lower electronic states, in the DFT code, 2 runs (108 atoms): 44 to 52 s each on one H100.", "PBEsol single point, with a search for lower electronic states, in the DFT code (108 atoms): 59 s on one H200.", "RPBE single point, with a search for lower electronic states, in the DFT code, 2 runs (108 atoms): 47 to 52 s each on one H100.", "RPBE single point, with a search for lower electronic states, in the DFT code (108 atoms): 53 s on one H200."]}